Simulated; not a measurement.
{"formula": "CaZrGeO5", "space_group": "C2/c", "property": "orbital make-up of the electronic states", "method": {"name": "r²SCAN, with Löwdin's projections of the states", "program": "our DFT code", "known_error": "In our tests on 61 crystals, our DFT code and VASP agreed within 0.05 eV on a centre and 1 point on a share nine times in ten, but another choice of orbitals often changes a share by 10 to 60% of itself, and typically moves a centre by 0.1 eV, or by 0.3 for an early metal's d and 0.7 for a metal's p."}, "notes": ["Our DFT code projects the states on free atoms' orbitals, made orthogonal by Löwdin's method, and our own script averages over energy, so counts and shares are approximate.", "A shell's centre is the mean energy of the middle 80% of its filled states, over all its element's atoms, and its marks are the means around their 10% and 90% points. Its count includes its share of the bonds, so a formally empty shell has one too.", "What a shell has below the lowest energy that is counted, as in the 2s bands of N, O and F, is left out, so its count can be short.", "Energies are from the valence-band top, and states are counted down to −12 eV, or −17 for Ge 4s. A shell may have gaps between its marks, so its centre is a mean and needn't be a level. Weight in a distant band can pull a mark far out, and the centre too.", "The shares of the highest filled and the lowest empty state are means over any states that are degenerate with them. Those within 0.3 eV can differ, since a flatter band nearby can outweigh that state.", "The rest of the states lies in shells that aren't named, such as most elements' outer s, or in no orbital, as between the atoms. Most metals' empty p shells aren't projected on, so their neighbours' counts and shares take in part of that weight.", "The empty d shell of Ca is projected on for the shares, and not for the counts.", "The d shell of Ca is wide enough to take in part of the neighbours' states, so its weight in the filled states can be too high.", "The remaining notes are on the crystal's structure and ground state.", "The gap in r²SCAN is typically 20 to 30% too narrow, by our tests."], "values": {"filled_shells": {"Zr 4d": {"electrons_per_atom": 1.7, "centre_eV": -2.77, "lower_mark_eV": -4.7, "upper_mark_eV": -1.1}, "Ge 4s": {"electrons_per_atom": 0.5, "centre_eV": -6.62, "lower_mark_eV": -6.8, "upper_mark_eV": -6.1}, "Ge 4p": {"electrons_per_atom": 1.0, "centre_eV": -3.82, "lower_mark_eV": -4.3, "upper_mark_eV": -2.3}, "O 2p": {"electrons_per_atom": 5.1, "centre_eV": -1.92, "lower_mark_eV": -4.4, "upper_mark_eV": -0.4}}, "shares_within_0.3_eV_of_the_valence_band_top_percent": {"O 2p": 94, "Zr 4d": 2, "Ca 3d": 1, "the rest": 3}, "shares_within_0.3_eV_of_the_conduction_band_bottom_percent": {"Zr 4d": 40, "Ge 4s": 20, "O 2p": 8, "Ca 3d": 3, "Ge 4p": 1, "the rest": 28}, "shares_of_the_highest_filled_state_percent": {"O 2p": 95, "the rest": 4}, "shares_of_the_lowest_empty_state_percent": {"Zr 4d": 33, "Ge 4s": 21, "O 2p": 6, "Ca 3d": 3, "Ge 4p": 1, "the rest": 37}}, "structure": {"cell": {"a": 6.84, "b": 9.148, "c": 7.455, "beta": 113.18}, "sites": [["Ca", "4e", 0, 0.3305, 0.25], ["Zr", "4a", 0, 0, 0], ["Ge", "4e", 0, 0.6784, 0.25], ["O", "4e", 0, 0.0854, 0.25], ["O", "8f", 0.113, 0.2111, 0.6231], ["O", "8f", 0.1778, 0.4425, 0.9181]], "relaxed_in": "r²SCAN", "starting_structure": "a guess, made by putting other elements into a known structure and scaling its cell"}, "ground_state": {"method": "r²SCAN", "program": "our DFT code", "energy_above_hull_meV_per_atom": 13, "magnetic_order": "none"}, "run_times": {"this_property": ["Our DFT code, r²SCAN single point with density of states, 2 runs (16 atoms, 100 k-points, 968-point k-mesh for the density of states): 28 to 33 s each on 16 vCPUs (AMD EPYC).", "Of these, the runs added for the analysis of the shells (methods run: r²SCAN) used 8.8 vCPU-minutes.", "Of these, the runs added for the analysis of the band edges (methods run: r²SCAN) used 7.5 vCPU-minutes.", "A calculation may also rest on runs that weren't added for it."]}}